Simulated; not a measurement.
{"property": "how strain changes a point defect's energies", "host": "wurtzite AlN", "formula": "AlN", "defect": "Re on a site of Al", "symbol": "Re_Al", "method": "Plane-wave PAW DFT, in a supercell of 300 sites with one k-point at Γ, Gaussian smearing of 0.01 eV and no symmetry, at 0 K and without vibrations, dispersion or spin–orbit coupling. Each charge starts from its own lowest site, structure and spin, which a search of many sites, rebonded shapes and random moves had found in r²SCAN and HSE06, without strain. HSE06 relaxed the atoms to 0.005 eV/Å without strain, and to 0.01 at each strain of the series. DD-r²SCAN and r²SCAN each moved the atoms again, without strain. Each method has its own lattice and elastic constants, and its cutoff's middle is 510 eV in HSE06, 570 eV in DD-r²SCAN and 570 eV in r²SCAN. DD-r²SCAN is a dielectric-dependent global hybrid on r²SCAN, whose 23.6% of exact exchange is the inverse of r²SCAN's optical permittivity. G₀W₀ gives only the slope of the host's gap, on r²SCAN's orbitals and lattice and among 6×6×2 k-points, and warned that its gap or screening isn't converged. Each relaxed cell was searched for lower electronic states, with an open shell's net spin held. A strained one starts from the unstrained structure and magnetic order, so another form may come lower under strain. Dipoles come from the stress less the perfect supercell's, averaged over the defect's own symmetry. Charged formation energies have Kumagai and Oba's correction, with r²SCAN's static permittivity and its slope in the strain. Their dipoles take the band edge's own slope, in place of the program's estimated offset.", "known_error": "Against measurements, and as a share of their mean size, HSE06 missed the volumes of 12 dopants in Si, Ge, GaAs and diamond by 20% on average, the pressure shifts of 16 levels in Si, Ge, GaAs and InP by 19%, and the traceless dipoles of 6 defects in Si and diamond by 26%, with every clear sign right. Most of those levels' shifts are largely the band's own. No other host was checked, and so no oxide or nitride.", "definitions": "Strain and stress are positive in tension. The conventional cell's a lies along x and its b in the plane of x and y, and tensors are listed as xx, yy, zz, yz, xz and xy. The elastic dipole is minus the formation energy's slope in the strain, with the atoms' chemical potentials fixed. The relaxation volume is that energy's slope in the pressure, where 1 Å³ is 6.24 meV/GPa. It's the crystal's change of volume at a fixed number of sites. An atom's listed neighbours are only its nearest, and may leave out bonds that are over about a tenth longer. A charged defect's values depend on where its electrons go, and have the Fermi level tied to the valence band's top unless they name the conduction band. Where a strain splits either edge, dipoles and slopes take its mean, while the series takes the highest valence state and the lowest conduction one. Under biaxial strain the crystal is a film on the named plane with a free face, and under uniaxial stress a bar along the named direction with free sides, both by linear elasticity. Slopes are for the printed orientation under each equivalent plane or direction. The series takes at each sign the one that lowers the energy most, as if the defect could turn. Each charge is oriented and turned by itself, so the difference of two charges' printed slopes needn't be a level's. The values hold only for the printed form and its copies under the host's symmetry. Any form on an unlike site or along an unlike bond (basal instead of along c, or the reverse) wasn't strained, though it can lie close in energy and have slopes of the other sign.", "notes": ["By the search it can also take the charge -2, -1, +3 and +4, at which it wasn't strained."], "host_crystal": {"space_group": "P6_3mc", "a_b_c_Å": {"HSE06": [3.105, 3.105, 4.968], "DD-r²SCAN": [3.094, 3.094, 4.951], "r²SCAN": [3.107, 3.107, 4.979]}, "volume_per_atom_Å3": {"HSE06": 10.37, "DD-r²SCAN": 10.26, "r²SCAN": 10.41}, "bulk_modulus_GPa": {"HSE06": 212, "DD-r²SCAN": 220, "r²SCAN": 210}, "elastic_constants_in_HSE06_GPa": {"C11": 406, "C12": 140, "C13": 110, "C33": 381, "C44": 123, "C66": 133}, "band_gap_eV": {"HSE06": 5.62, "DD-r²SCAN": 6.79, "r²SCAN": 4.91}, "gap_under_pressure_meV_per_GPa": {"HSE06": 43.7, "DD-r²SCAN": 43.8, "r²SCAN": 42.1, "G₀W₀": 47.5}, "dipole_to_add_per_unit_charge_for_the_conduction_band_in_HSE06_eV": [12.2, 12.2, 4.4, 0.0, 0.0, 0.0]}, "states": [{"charge": 2, "net_spin_μB": 2, "structure_in_HSE06": {"point_group_within_0.04_Å": "3m", "in_words": "One Re has 4 N at 1.90 to 1.97 Å, and lies 0.15 Å from a site of Al, which in the perfect crystal has 4 neighbours at a mean 1.89 Å. The largest moments, in μB, are 1.36 on Re and 0.11 on N.", "nearest_atoms_Å": ["Re 0.00 0.00 0.00", "N -1.60 0.93 -0.45", "N 1.60 0.93 -0.45", "N 0.00 -1.85 -0.45", "N 0.00 0.00 1.97"]}, "Bader_charges_and_volumes_in_HSE06": "Re +2.02 e and 12.7 Å³; the perfect host's Al +2.48 e and 3.7 Å³; the perfect host's N -2.48 e and 17.0 Å³", "elastic_dipole_eV": {"HSE06": [2.2, 2.2, 13.7, 0.0, 0.0, 0.0], "DD-r²SCAN": [2.4, 2.4, 14.4, 0.0, 0.0, 0.0], "r²SCAN": [2.5, 2.5, 15.0, 0.0, 0.0, 0.0]}, "relaxation_volume_Å3": {"HSE06": 5.0, "DD-r²SCAN": 5.0, "r²SCAN": 5.5}, "relaxation_volume_with_the_Fermi_level_at_the_conduction_band_Å3": {"HSE06": 19.0, "DD-r²SCAN": 19.1, "r²SCAN": 19.0}, "slopes_of_the_formation_energy": {"meV_per_%_of_biaxial_strain": {"(0 0 1)": {"HSE06": 34, "DD-r²SCAN": 33, "r²SCAN": 32}}, "meV_per_%_of_strain_under_uniaxial_stress": {"[1 0 0], [1 1 0], [0 1 0]": {"HSE06": 12, "DD-r²SCAN": 12, "r²SCAN": 11}}}}, {"charge": 1, "net_spin_μB": 1, "structure_in_HSE06": {"point_group_within_0.04_Å": "1", "in_words": "One Re has 4 N at 1.90 to 2.11 Å, and lies 0.30 Å from a site of Al, which in the perfect crystal has 4 neighbours at a mean 1.89 Å. The largest moments, in μB, are 0.72 on Re.", "nearest_atoms_Å": ["Re 0.00 0.00 0.00", "N -1.64 0.91 -0.32", "N 1.71 0.89 -0.32", "N 0.05 -1.96 -0.31", "N 0.04 -0.05 2.11"]}, "Bader_charges_and_volumes_in_HSE06": "Re +1.69 e and 13.8 Å³", "elastic_dipole_eV": {"HSE06": [5.8, 4.3, 5.7, -0.2, 0.1, -0.5], "DD-r²SCAN": [6.3, 4.8, 6.1, -0.1, 0.1, -0.6], "r²SCAN": [6.0, 4.6, 6.6, -0.2, 0.1, -0.6]}, "relaxation_volume_Å3": {"HSE06": 4.0, "DD-r²SCAN": 4.2, "r²SCAN": 4.4}, "relaxation_volume_with_the_Fermi_level_at_the_conduction_band_Å3": {"HSE06": 11.0, "DD-r²SCAN": 11.2, "r²SCAN": 11.2}, "slopes_of_the_formation_energy": {"meV_per_%_of_biaxial_strain": {"(0 0 1)": {"HSE06": -69, "DD-r²SCAN": -76, "r²SCAN": -69}}, "meV_per_%_of_strain_under_uniaxial_stress": {"[1 0 0]": {"HSE06": -34, "DD-r²SCAN": -37, "r²SCAN": -34}, "[1 1 0]": {"HSE06": -14, "DD-r²SCAN": -16, "r²SCAN": -14}, "[0 1 0]": {"HSE06": -25, "DD-r²SCAN": -28, "r²SCAN": -26}}}}, {"charge": 0, "net_spin_μB": 0, "structure_in_HSE06": {"point_group_within_0.1_Å": "3m", "in_words": "One Re has 3 N at 1.99 Å, 1 N at 2.23 Å and 3 Al at 2.79 Å, and lies 0.41 Å from a site of Al, which in the perfect crystal has 4 neighbours at a mean 1.89 Å.", "nearest_atoms_Å": ["Re 0.00 0.00 0.00", "N 1.72 -0.99 -0.21", "N -1.72 -0.99 -0.21", "N 0.00 1.98 -0.21", "N 0.00 0.00 2.23", "Al 1.60 -0.93 -2.09", "Al -1.60 -0.93 -2.09", "Al 0.00 1.85 -2.09"]}, "Bader_charges_and_volumes_in_HSE06": "Re +1.31 e and 15.2 Å³", "elastic_dipole_eV": {"HSE06": [8.3, 8.3, 0.4, 0.0, 0.0, 0.0], "DD-r²SCAN": [9.1, 9.1, 0.7, 0.0, 0.0, 0.0], "r²SCAN": [8.3, 8.3, 0.9, 0.0, 0.0, 0.0]}, "relaxation_volume_Å3": {"HSE06": 4.0, "DD-r²SCAN": 4.3, "r²SCAN": 4.2}, "slopes_of_the_formation_energy": {"meV_per_%_of_biaxial_strain": {"(0 0 1)": {"HSE06": -163, "DD-r²SCAN": -178, "r²SCAN": -160}}, "meV_per_%_of_strain_under_uniaxial_stress": {"[1 0 0], [1 1 0], [0 1 0]": {"HSE06": -58, "DD-r²SCAN": -63, "r²SCAN": -57}}}}], "levels": [{"transition": "(+2/+1)", "above_the_valence_band_eV": {"HSE06": 2.31, "DD-r²SCAN": 2.84, "r²SCAN": 1.91}, "growth_of_its_distance_from_the_valence_band_meV_per_GPa": {"HSE06": -6, "DD-r²SCAN": -5, "r²SCAN": -7}, "growth_of_its_distance_from_the_conduction_band_meV_per_GPa": {"HSE06": 50, "DD-r²SCAN": 49, "r²SCAN": 49}}, {"transition": "(+1/0)", "above_the_valence_band_eV": {"HSE06": 3.19, "DD-r²SCAN": 3.74, "r²SCAN": 2.71}, "growth_of_its_distance_from_the_valence_band_meV_per_GPa": {"HSE06": 0, "DD-r²SCAN": 1, "r²SCAN": -1}, "growth_of_its_distance_from_the_conduction_band_meV_per_GPa": {"HSE06": 44, "DD-r²SCAN": 43, "r²SCAN": 43}}], "agreement_of_the_methods": "Each of the defect's volumes and slopes has 3 methods. Of the 16 that aren't close to zero, they agree on every sign, and their range is a median 9% of the largest size. They agree on the order of the charges' volumes.", "series_in_HSE06": {"hydrostatic_pressure": {"volume_change_%": [-1.5, 0.0, 1.5], "pressure_GPa": [3.27, 0.0, -3.08], "band_gap_eV": [5.761, 5.623, 5.485], "charge_+2": {"change_in_formation_energy_meV": [99, 0, -97], "the_same_at_the_conduction_band_meV": [376, 0, -372], "mean_distance_from_Re_to_its_4_nearest_N_Å": [1.917, 1.921, 1.925]}, "charge_+1": {"change_in_formation_energy_meV": [82, 0, -78], "the_same_at_the_conduction_band_meV": [220, 0, -216], "mean_distance_from_Re_to_its_4_nearest_N_Å": [1.981, 1.987, 1.992]}, "charge_0": {"change_in_formation_energy_meV": [81, 0, -78], "mean_distance_from_Re_to_its_4_nearest_N_Å": [2.042, 2.05, 2.058]}, "(+2/+1)_above_the_valence_band_eV": [2.296, 2.313, 2.332], "(+1/0)_above_the_valence_band_eV": [3.192, 3.193, 3.192]}, "biaxial_strain_on_(0 0 1)": {"strain_%": [-2.0, -1.0, 0.0, 1.0, 2.0], "stress_GPa": [-10.51, -5.05, 0.0, 4.65, 8.92], "volume_change_per_unit_strain": 1.42, "band_gap_eV": [6.014, 5.84, 5.623, 5.405, 5.189], "rise_of_the_valence_top_beyond_its_mean_slope_meV": [28, -2, 0, -4, -15], "charge_+2": {"change_in_formation_energy_meV": [-29, -42, 0, 22, 27], "the_same_at_the_conduction_band_meV": [754, 393, 0, -413, -840], "mean_distance_from_Re_to_its_4_nearest_N_Å": [1.907, 1.914, 1.921, 1.928, 1.935]}, "charge_+1": {"change_in_formation_energy_meV": [174, 69, 0, -70, -141], "the_same_at_the_conduction_band_meV": [565, 286, 0, -288, -575], "mean_distance_from_Re_to_its_4_nearest_N_Å": [1.971, 1.979, 1.987, 1.994, 2.001]}, "charge_0": {"change_in_formation_energy_meV": [339, 166, 0, -159, -310], "mean_distance_from_Re_to_its_4_nearest_N_Å": [2.036, 2.043, 2.05, 2.057, 2.064]}, "(+2/+1)_above_the_valence_band_eV": [2.516, 2.425, 2.313, 2.221, 2.145], "(+1/0)_above_the_valence_band_eV": [3.358, 3.29, 3.193, 3.104, 3.023]}, "uniaxial_stress_along_[1 0 0]_unless_another_is_named": {"strain_%": [-1.0, 0.0, 1.0], "stress_GPa": [-3.53, 0.0, 3.35], "volume_change_per_unit_strain": 0.51, "band_gap_eV": [5.698, 5.623, 5.544], "charge_+2": {"change_in_formation_energy_meV": [-14, 0, 8], "the_same_at_the_conduction_band_meV": [136, 0, -149], "mean_distance_from_Re_to_its_4_nearest_N_Å": [1.919, 1.921, 1.924]}, "charge_+1": {"direction": ["[1 1 0]", null, "[1 0 0]"], "change_in_formation_energy_meV": [11, 0, -37], "the_same_at_the_conduction_band_meV": [87, 0, -116], "mean_distance_from_Re_to_its_4_nearest_N_Å": [1.984, 1.987, 1.989]}, "charge_0": {"change_in_formation_energy_meV": [57, 0, -59], "mean_distance_from_Re_to_its_4_nearest_N_Å": [2.048, 2.05, 2.053]}, "(+2/+1)_above_the_valence_band_eV": [2.339, 2.313, 2.268], "(+1/0)_above_the_valence_band_eV": [3.238, 3.193, 3.171]}}, "run_times": ["HSE06 relaxation and search for lower states of the perfect supercell, in the DFT code (300 atoms): 30 s on one H100.", "HSE06 relaxation and search for lower states, in the DFT code, 3 runs (300 atoms): 28 to 59 s each on one H200.", "HSE06 relaxations and searches for lower states under strain of the perfect supercell, in the DFT code, 4 runs (300 atoms): 50 to 97 s each on one H200.", "HSE06 relaxations and searches for lower states under strain, in the DFT code, 3 runs (300 atoms): 178 to 449 s each on one H200.", "DD-r²SCAN relaxation and search for lower states of the perfect supercell, in the DFT code (300 atoms): 43 s on one H200.", "DD-r²SCAN relaxation and search for lower states, in the DFT code, 3 runs (300 atoms): 40 to 108 s each on one H200.", "r²SCAN relaxation and search for lower states of the perfect supercell, in the DFT code (300 atoms): 66 s on 16 vCPUs (AMD EPYC).", "r²SCAN relaxation and search for lower states, in the DFT code, 3 runs (300 atoms): 157 to 368 s each on 16 vCPUs (AMD EPYC, Intel Xeon)."]}